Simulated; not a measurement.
{"formula": "CmIO5", "space_group": "C2/c", "property": "orbital make-up of the electronic states", "method": {"name": "r²SCAN, with Löwdin's projections of the states", "program": "our DFT code", "known_error": "In our tests on 61 crystals, our DFT code and VASP agreed within 0.05 eV on a centre and 1 point on a share nine times in ten, but another choice of orbitals often changes a share by 10 to 60% of itself, and typically moves a centre by 0.1 eV, or by 0.3 for an early metal's d and 0.7 for a metal's p."}, "notes": ["Our DFT code projects the states on free atoms' orbitals, made orthogonal by Löwdin's method, and our own script averages over energy, so counts and shares are approximate.", "A shell's centre is the mean energy of the middle 80% of its filled states, over all its element's atoms, and its marks are the means around their 10% and 90% points. Its count includes its share of the bonds, so a formally empty shell has one too.", "What a shell has below the lowest energy that is counted, as in the 2s bands of N, O and F, is left out, so its count can be short.", "Energies are from the valence-band top, and states are counted down to −12 eV. A shell may have gaps between its marks, so its centre is a mean and needn't be a level. Weight in a distant band can pull a mark far out, and the centre too.", "In reality the 5f states of Cm are much changed by spin–orbit coupling and by correlation, which are left out, so their figures are only a rough guide.", "The shares of the highest filled and the lowest empty state are means over any states that are degenerate with them. Those within 0.3 eV can differ, since a flatter band nearby can outweigh that state.", "The d shell of Cm is wide enough to take in part of the neighbours' states, so its weight in the filled states can be too high.", "These states are calculated without spin–orbit coupling, which would split I 5p.", "The remaining notes are on the crystal's structure and ground state.", "Rough estimates, from structures that learned potentials relaxed, put some other structures of this formula higher, and DFT didn't calculate them.", "Nearly all the compounds of Cm from which the hull is built are copies of like elements' compounds, so a missing competing phase is likelier than usual.", "The gap in r²SCAN is typically 20 to 30% too narrow, by our tests.", "With spin–orbit coupling a gap in r²SCAN is usually too narrow, so it needn't be nearer the real one than the gap without.", "r²SCAN can choose the wrong magnetic order, or give one to a crystal that really has none."], "caution": "Some of these results are doubtful; see the notes after them.", "structure": {"cell": {"a": 9.01, "b": 6.524, "c": 7.677, "beta": 115.3}, "sites": [["Cm", "4e", 0, 0.4602, 0.25], ["I", "4a", 0, 0, 0], ["O", "4e", 0, 0.0787, 0.25], ["O", "8f", 0.0088, 0.2839, 0.9711], ["O", "8f", 0.2225, 0.0126, 0.6138]], "relaxed_in": "r²SCAN", "starting_structure": "a guess, made by putting other elements into another crystal's structure, with its cell estimated from like compounds, by learned potentials and a fit to DFT's volumes"}, "values": {"filled_shells": {"Cm 6d": {"electrons_per_atom": 1.1, "centre_eV": -3.53, "lower_mark_eV": -7.0, "upper_mark_eV": -1.5}, "Cm 5f": {"electrons_per_atom": 7.1, "centre_eV": -0.73, "lower_mark_eV": -2.2, "upper_mark_eV": -0.2}, "I 5p": {"electrons_per_atom": 1.4, "centre_eV": -6.81, "lower_mark_eV": -9.4, "upper_mark_eV": -4.6}, "O 2p": {"electrons_per_atom": 4.9, "centre_eV": -2.88, "lower_mark_eV": -6.4, "upper_mark_eV": -0.8}}, "shares_within_0.3_eV_of_the_valence_band_top_percent": {"Cm 5f": 58, "O 2p": 39, "the rest": 2}, "shares_within_0.3_eV_of_the_conduction_band_bottom_percent": {"O 2p": 48, "Cm 6d": 6, "Cm 5f": 4, "the rest": 41}, "shares_of_the_highest_filled_state_percent": {"O 2p": 59, "Cm 5f": 40, "the rest": 1}, "shares_of_the_lowest_empty_state_percent": {"O 2p": 46, "Cm 5f": 3, "Cm 6d": 2, "the rest": 49}}, "ground_state": {"method": "r²SCAN", "program": "our DFT code", "energy_above_hull_meV_per_atom": 24, "magnetic_order": "antiferromagnetic"}, "notes_on_the_results": {"notes": ["The rest of the states lies in shells that aren't named, such as most elements' outer s, or in no orbital, as between the atoms. At the conduction-band bottom it is so large that the named shells are a poor description. Most metals' empty p shells aren't projected on, so their neighbours' counts and shares take in part of that weight."]}, "run_times": {"this_property": ["Our DFT code, r²SCAN single point with density of states (14 atoms, 100 k-points, 968-point k-mesh for the density of states, spin-polarised): 2.8 min on 16 vCPUs (Intel Xeon)."]}}